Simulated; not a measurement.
{"material": "Pm-3m PbTiO₃(110) on Ia-3 La₂O₃(110)", "family": "junctions of semiconductors and insulators", "design": {"substrate": "La2O3 Ia-3", "film": "PbTiO3 Pm-3m", "fit": 1}, "method": "One abrupt interface between two stoichiometric slabs in vacuum, at 0 K, with the film strained to the substrate. Indices are on the axes of each space group's standard setting. Each crystal was relaxed beforehand in r²SCAN+rVV10 in VASP. The learned potential PET-MAD ranked its faces and endings, and with D3 chose the arrangement, and but for magnetic metals and some other magnets set the film's thinning and inner displacements and each slab's far face, which DFT holds as they are. r²SCAN+rVV10 in our DFT code (PAW, 480 eV, dipole correction) relaxed up to 6 Å on each side of the interface, and the same atoms of each slab alone, for up to three pairs of endings. The values are those of the pair with the highest work of separation less the cost of its two cuts, which is the potential's less what the bare slabs gain in DFT. That pair's bare film is then compared, by its shape, with a table, made once beforehand, of the substrates that this library's calculations relaxed for the same cut of its face. Here the most like of them lies clearly above the lowest in a cell that tiles this one, of those with no more paired anions. So the film is also started from that lowest slab, strained to fit, and relaxed and run in the same way as the search's. It ends 0.07 J/m² lower, so the work of separation, the film's bare levels and the dipole are that film's. The field that carries the film's band edges to the interface in the joined cell is still fitted with the search's own film. Band edges are those of the unstrained bulk crystals in HSE06, plus any spin–orbit shift, lined up by the atoms' potentials in each slab's middle, and followed to the interface along any field there. The spin–orbit shifts of PbTiO₃ are HSE06's own, on that build. They're how far the whole zone's edges move, against the mean potential, when the coupling is turned on. The spin–orbit shifts of La₂O₃ are from r²SCAN in VASP.", "check_against_measurements": {"summary": "The valence offsets were compared with published measurements on 103 pairs, whatever face was measured, and the conduction offsets on 40, many of them derived from measured gaps. They were 0.91 and 0.93 eV off (root mean square). Half of the valence offsets were within 0.38 eV, but 19 missed by over 1 eV, and the worst by 3.9 eV. Sorted afterwards, those with a face that is said to be made neutral by a partly filled plane, or with a warning of a field, did no better than predicting no change, and those with a gap of over 6 eV were about 1.2 eV off. The work and the dipole are unchecked. About a fifth of the library was added after this comparison: most of its magnets, ordered alloys and semimetals, every crystal of over 24 atoms, and those with Pr, Nd or a noble gas.", "properties": {"valence offset": {"bar": "missed, with a mean error in a change of 0.92 eV, against a bar of 0.35 and 1.76 for predicting no change", "least_change_taken_as_resolved": "0.95 eV"}, "conduction offset": {"bar": "missed, with a mean error in a change of 0.70 eV, against a bar of 0.35 and 1.42 for predicting no change", "least_change_taken_as_resolved": "0.95 eV"}}}, "warnings": ["Only those faces of La₂O₃ that have small cells were tried, so it may have one of lower energy.", "Nothing tests how far the two crystals would react in time, or whether this interface could be grown. Other faces, endings or oxygen contents can give very different values."], "caution": "Some of these results are doubtful; see the notes after them.", "substrate": {"formula": "La2O3", "space_group": "Ia-3", "lattice_lengths_A": [11.335, 11.335, 11.335], "face": "(110)", "cells_in_the_ending": 1, "outer_planes_before_relaxing": "La₃O₄, LaO₂ at 0.4 Å, LaO₃ at 2.0 Å, La₃O₃ at 2.4 Å", "on_the_relaxed_bare_face": "each element's outermost atom lies at a depth of 0.0 Å for La and 0.0 Å for O", "hse06_gap_eV": 4.91, "r2scan_rvv10_gap_without_spin_orbit_coupling_eV": 3.78, "spin_orbit_coupling_included": true, "bare_ionisation_energy_eV": 5.04, "bare_electron_affinity_eV": 0.13}, "film": {"formula": "PbTiO3", "space_group": "Pm-3m", "lattice_lengths_A": [3.93, 3.93, 3.93], "face": "(110)", "cells_in_the_ending": 1, "outer_planes_before_relaxing": "O, PbTiO at 1.4 Å, O₂ at 2.8 Å (the cut goes through a plane of O₂, and leaves it partly filled, with O)", "on_the_relaxed_bare_face": "each element's outermost atom lies at a depth of 0.0 Å for Pb, 0.3 Å for O and 1.6 Å for Ti", "note": "The lattice lengths are the unstrained crystal's, and the bare levels the strained film's.", "hse06_gap_eV": 2.69, "r2scan_rvv10_gap_without_spin_orbit_coupling_eV": 1.91, "spin_orbit_coupling_included": true, "bare_ionisation_energy_eV": 6.06, "bare_electron_affinity_eV": 3.37}, "fit": "4 cells of PbTiO₃(110) on 1 of La₂O₃(110), with [1-1-2] along [1-1-1], in 90.8 Å² and 240 atoms; the film is strained by +2.0% and +2.0% in the plane and −1.3% along its normal", "values": {"valence_offset_eV": 0.45, "conduction_offset_eV": -1.77, "work_of_separation_J_per_m2": 1.76, "shortest_distance_across_A": 1.98, "interface_dipole_eV": 1.47, "alignment": "straddling (type I), with the lower conduction edge in PbTiO₃ and the higher valence edge in PbTiO₃"}, "standard_errors": {}, "definitions": {"valence_offset_eV": "The film's valence edge less the substrate's.", "conduction_offset_eV": "The film's conduction edge less the substrate's.", "work_of_separation_J_per_m2": "The energy to part the interface into two relaxed slabs, with the film still strained.", "shortest_distance_across_A": "The shortest distance between an atom of the substrate and one of the film.", "interface_dipole_eV": "How far joining raises the film's levels against the substrate's, from where a common vacuum level puts them."}, "search": ["the learned potential PET-MAD, with D3's dispersion, relaxed 32 placings of 2 pairs of endings, and has a work of separation of 1.83 J/m² for this one, against its own bare slabs", "La₂O₃ ends, before relaxing and in one cell of its face, in La₃O₄, LaO₂ at 0.4 Å, LaO₃ at 2.0 Å, La₃O₃ at 2.4 Å", "PbTiO₃ ends, before relaxing and in one cell of its face, in O, PbTiO at 1.4 Å, O₂ at 2.8 Å (the cut goes through a plane of O₂, and leaves it partly filled, with O)"], "other_endings": ["with La₂O₃ ending in LaO₃, La₃O₃ at 0.4 Å, La₃O₄ at 2.2 Å, LaO₂ at 2.5 Å, the search's own cells rank 0.40 J/m² behind in the same DFT, and that pair was taken no further"], "bonding": "shortest distance across 1.98 Å (Ti–O, the film's atom first); contacts within 1.17 times their covalent radii and 0.7 Å of both atoms' shortest: Ti–O 4.4 per nm² at 1.98–2.07 Å, Pb–O 3.3 per nm² at 2.41–2.45 Å, O–La 15.4 per nm² at 2.41–2.96 Å", "structure": {"cell_A": [[9.816, 0.0, 0.0], [-3.272, 9.255, 0.0], [0.0, 0.0, 51.2]], "symbols": "O La O O La La O O La O La O O O La La O O O La O La O O La La O O La O La O O O La La O O O La O La O O La La O O La O La O O O La La O O O La O La O O La La O O La O La O O O La La O O O La O La O O La La O O La O La O O O La La O O O La O Pb Ti O O O Pb Ti O O O Pb Ti O O O Pb Ti O O O Pb Ti O O O Pb Ti O O O Pb Ti O O O Pb Ti O O O Pb Ti O O O Pb Ti O O O Pb Ti O O O Pb Ti O O O Pb Ti O O O Pb Ti O O O Pb Ti O O O Pb Ti O O O Pb Ti O O O Pb Ti O O O Pb Ti O O O Pb Ti O O O Pb Ti O O O Pb Ti O O O Pb Ti O O O Pb Ti O O O Pb Ti O O O Pb Ti O O O Pb Ti O O O Pb Ti O O", "substrate_atoms": 100, "positions_from_the_learned_potential_A": [[0.89, 4.56, 6.51], [4.71, 0.27, 6.57], [4.1, 2.51, 6.58], [7.11, 6.4, 6.72], [1.66, 2.4, 6.8], [4.95, 6.99, 6.78], [2.65, 7.5, 6.79], [-0.66, 2.12, 7.05], [-1.37, 4.48, 6.96], [2.57, 0.05, 7.13], [1.82, 5.77, 8.29], [5.63, 8.33, 8.46], [5.63, 0.94, 8.54], [4.32, 5.66, 8.5], [4.75, 3.27, 8.68], [-1.8, 7.83, 8.58], [7.13, 3.61, 8.77], [2.26, 3.37, 8.82], [-0.55, 5.78, 8.78], [8.03, 1.32, 8.89], [-0.79, 9.17, 10.37], [4.72, 7.08, 10.47], [2.24, 6.9, 10.44], [-0.53, 2.46, 10.6], [-1.62, 4.64, 10.68], [4.9, 0.01, 10.68], [7.09, 6.81, 10.73], [4.31, 2.36, 10.89], [1.83, 2.19, 10.89], [7.34, 0.05, 10.97], [-1.45, 7.97, 12.43], [7.1, 3.46, 12.5], [4.31, 5.95, 12.51], [-0.55, 5.64, 12.59], [1.82, 6.05, 12.66], [8.37, 1.42, 12.66], [2.23, 3.67, 12.72], [0.9, 8.36, 12.8], [0.9, 0.9, 12.81], [4.72, 3.6, 12.88], [4.17, 9.25, 14.36], [7.99, 4.76, 14.43], [-2.49, 7.17, 14.45], [4.06, 2.02, 14.57], [4.91, 6.94, 14.66], [1.64, 2.31, 14.66], [-0.78, 2.61, 14.75], [2.49, 6.72, 14.87], [1.82, 9.12, 14.89], [5.65, 4.64, 14.96], [8.37, 1.02, 16.43], [2.38, 3.73, 16.51], [-0.9, 5.52, 16.52], [1.04, 0.95, 16.6], [-1.82, 7.83, 16.66], [4.72, 3.21, 16.66], [0.55, 8.24, 16.73], [5.5, 7.94, 16.81], [5.99, 1.17, 16.82], [1.45, 5.92, 16.89], [5.76, 4.56, 18.37], [1.45, 2.45, 18.44], [8.77, 2.27, 18.46], [2.72, 7.07, 18.58], [4.91, 0.0, 18.67], [-1.64, 4.63, 18.67], [3.82, 2.18, 18.76], [-2.23, 6.98, 18.88], [5.09, 6.81, 18.9], [0.78, 4.7, 18.97], [5.09, 3.37, 20.58], [0.56, 8.14, 20.45], [1.02, 1.33, 20.56], [6.01, 0.98, 20.63], [8.34, 1.39, 20.6], [1.74, 5.93, 20.71], [5.48, 8.26, 20.82], [7.5, 3.72, 20.74], [4.14, 5.58, 20.66], [-1.83, 8.15, 20.88], [-0.01, 5.91, 22.37], [1.38, 9.21, 22.38], [4.02, 2.15, 22.4], [7.14, 6.82, 22.66], [1.58, 2.21, 22.71], [4.83, 6.63, 22.61], [2.7, 7.43, 23.03], [8.95, 2.2, 22.84], [8.01, 4.52, 22.93], [-0.95, 9.25, 22.85], [1.46, 5.75, 24.22], [5.6, 7.93, 25.29], [5.64, 1.0, 25.25], [2.36, 4.36, 22.57], [4.53, 3.29, 24.31], [-1.79, 7.9, 24.46], [5.7, 4.46, 22.81], [2.27, 3.27, 25.37], [-0.93, 5.58, 25.34], [7.96, 0.88, 24.43], [6.82, 2.86, 44.69], [2.58, 7.23, 44.29], [6.34, 2.09, 43.02], [7.95, 1.01, 43.17], [5.36, 0.8, 42.07], [7.03, 3.2, 41.79], [8.14, 1.12, 40.37], [1.56, 9.07, 40.59], [2.94, 7.86, 40.45], [7.08, 3.25, 39.15], [5.44, 0.94, 39.15], [2.99, 7.88, 37.78], [6.26, 2.09, 37.78], [7.9, 0.94, 37.78], [5.44, 0.94, 36.41], [7.08, 3.25, 36.41], [7.9, 0.94, 35.04], [1.35, 9.04, 35.04], [2.99, 7.88, 35.04], [7.08, 3.25, 33.66], [5.44, 0.94, 33.66], [2.99, 7.88, 32.29], [6.26, 2.09, 32.29], [7.9, 0.94, 32.29], [5.48, 0.88, 30.9], [7.11, 3.17, 30.89], [7.79, 1.17, 29.56], [1.28, 9.15, 29.54], [3.02, 7.79, 29.58], [7.19, 3.14, 28.14], [5.5, 0.81, 28.09], [2.51, 8.22, 26.59], [6.18, 2.17, 26.79], [7.96, 0.86, 26.79], [7.16, 3.06, 25.3], [0.27, 0.55, 44.69], [5.86, 4.92, 44.29], [6.34, 9.03, 43.02], [-1.86, 7.95, 43.17], [5.36, 7.74, 42.07], [0.48, 0.88, 41.79], [-1.68, 8.06, 40.37], [4.83, 6.76, 40.59], [6.21, 5.54, 40.45], [0.53, 0.94, 39.15], [5.44, 7.88, 39.15], [6.26, 5.56, 37.78], [6.26, 9.04, 37.78], [-1.92, 7.88, 37.78], [5.44, 7.88, 36.41], [0.53, 0.94, 36.41], [-1.92, 7.88, 35.04], [4.62, 6.72, 35.04], [6.26, 5.56, 35.04], [0.53, 0.94, 33.66], [5.44, 7.88, 33.66], [6.26, 5.56, 32.29], [6.26, 9.04, 32.29], [-1.92, 7.88, 32.29], [5.47, 7.81, 30.91], [0.57, 0.86, 30.89], [-2.0, 8.08, 29.6], [4.54, 6.82, 29.55], [6.29, 5.46, 29.57], [0.63, 0.85, 28.16], [5.48, 7.75, 28.12], [5.78, 5.89, 26.62], [6.2, 9.06, 26.88], [-1.88, 7.79, 26.9], [0.5, 0.79, 25.36], [3.54, 5.17, 44.69], [2.58, 0.29, 44.29], [3.07, 4.4, 43.02], [4.68, 3.33, 43.17], [2.08, 3.12, 42.07], [3.75, 5.51, 41.79], [4.87, 3.44, 40.37], [1.56, 2.13, 40.59], [2.94, 0.92, 40.45], [3.81, 5.56, 39.15], [2.17, 3.25, 39.15], [2.99, 0.94, 37.78], [2.99, 4.41, 37.78], [4.62, 3.25, 37.78], [2.17, 3.25, 36.41], [3.81, 5.56, 36.41], [4.62, 3.25, 35.04], [1.35, 2.09, 35.04], [2.99, 0.94, 35.04], [3.81, 5.56, 33.66], [2.17, 3.25, 33.66], [2.99, 0.94, 32.29], [2.99, 4.41, 32.29], [4.62, 3.25, 32.29], [2.19, 3.19, 30.92], [3.84, 5.48, 30.88], [4.52, 3.49, 29.53], [1.28, 2.2, 29.57], [3.01, 0.83, 29.56], [3.92, 5.46, 28.15], [2.24, 3.13, 28.15], [2.53, 1.28, 26.67], [2.86, 4.48, 26.81], [4.69, 3.19, 26.79], [3.81, 5.41, 25.36], [0.27, 7.49, 44.69], [-0.69, 2.6, 44.29], [-0.2, 6.72, 43.02], [1.41, 5.64, 43.17], [-1.19, 5.43, 42.07], [0.48, 7.82, 41.79], [1.59, 5.75, 40.37], [8.1, 4.45, 40.59], [-0.34, 3.23, 40.45], [0.53, 7.88, 39.15], [-1.1, 5.56, 39.15], [-0.28, 3.25, 37.78], [-0.28, 6.72, 37.78], [1.35, 5.56, 37.78], [-1.1, 5.56, 36.41], [0.53, 7.88, 36.41], [1.35, 5.56, 35.04], [7.9, 4.41, 35.04], [-0.28, 3.25, 35.04], [0.53, 7.88, 33.66], [-1.1, 5.56, 33.66], [-0.28, 3.25, 32.29], [-0.28, 6.72, 32.29], [1.35, 5.56, 32.29], [-1.08, 5.5, 30.92], [0.57, 7.8, 30.89], [1.27, 5.79, 29.6], [7.82, 4.5, 29.55], [-0.26, 3.13, 29.59], [0.66, 7.76, 28.2], [-1.01, 5.42, 28.16], [-0.67, 3.58, 26.62], [-0.34, 6.75, 26.88], [1.4, 5.53, 26.8], [0.5, 7.78, 25.45]], "relaxed_positions_A": [[0.89, 4.56, 6.51], [4.71, 0.27, 6.57], [4.1, 2.51, 6.58], [7.11, 6.4, 6.72], [1.66, 2.4, 6.8], [4.95, 6.99, 6.78], [2.65, 7.5, 6.79], [-0.66, 2.12, 7.05], [-1.37, 4.48, 6.96], [2.57, 0.05, 7.13], [1.82, 5.77, 8.29], [5.63, 8.33, 8.46], [5.63, 0.94, 8.54], [4.32, 5.66, 8.5], [4.75, 3.27, 8.68], [-1.8, 7.83, 8.58], [7.13, 3.61, 8.77], [2.26, 3.37, 8.82], [-0.55, 5.78, 8.78], [8.03, 1.32, 8.89], [-0.79, 9.17, 10.37], [4.72, 7.08, 10.47], [2.24, 6.9, 10.44], [-0.53, 2.46, 10.6], [-1.62, 4.64, 10.68], [4.9, 0.01, 10.68], [7.09, 6.81, 10.73], [4.31, 2.36, 10.89], [1.83, 2.19, 10.89], [7.34, 0.05, 10.97], [-1.45, 7.97, 12.43], [7.1, 3.46, 12.5], [4.31, 5.95, 12.51], [-0.55, 5.64, 12.59], [1.82, 6.05, 12.66], [8.37, 1.42, 12.66], [2.23, 3.67, 12.72], [0.9, 8.36, 12.8], [0.9, 0.9, 12.81], [4.72, 3.6, 12.88], [4.17, 9.25, 14.36], [7.99, 4.76, 14.43], [-2.49, 7.17, 14.45], [4.06, 2.02, 14.57], [4.91, 6.94, 14.66], [1.64, 2.31, 14.66], [-0.78, 2.61, 14.75], [2.49, 6.72, 14.87], [1.82, 9.12, 14.89], [5.65, 4.64, 14.96], [8.37, 1.02, 16.43], [2.38, 3.73, 16.51], [-0.9, 5.52, 16.52], [1.04, 0.95, 16.6], [-1.82, 7.83, 16.66], [4.72, 3.21, 16.66], [0.55, 8.24, 16.73], [5.5, 7.94, 16.81], [5.99, 1.17, 16.82], [1.45, 5.92, 16.89], [5.76, 4.56, 18.37], [1.45, 2.45, 18.44], [8.77, 2.27, 18.46], [2.72, 7.07, 18.58], [4.91, 0.0, 18.67], [-1.64, 4.63, 18.67], [3.82, 2.18, 18.76], [-2.23, 6.98, 18.88], [5.09, 6.81, 18.9], [0.78, 4.7, 18.97], [5.1, 3.34, 20.6], [0.55, 8.16, 20.37], [0.96, 1.34, 20.58], [5.97, 1.03, 20.68], [8.35, 1.37, 20.61], [1.64, 5.98, 20.67], [5.53, 8.19, 20.82], [7.6, 3.72, 20.77], [3.95, 5.54, 20.87], [-1.8, 8.26, 20.83], [0.46, 7.02, 22.78], [1.36, 9.2, 22.42], [3.88, 2.3, 22.47], [7.38, 6.7, 22.57], [1.47, 2.19, 22.95], [5.05, 6.64, 22.64], [3.24, 7.99, 23.39], [8.8, 2.0, 22.89], [8.19, 4.4, 22.93], [-1.01, 9.32, 22.85], [1.66, 5.93, 24.28], [5.83, 7.84, 25.27], [5.67, 0.98, 25.34], [1.0, 4.41, 22.52], [4.79, 3.18, 24.4], [-1.52, 7.8, 24.39], [5.85, 4.4, 22.86], [2.47, 3.2, 25.34], [-0.71, 5.52, 25.3], [7.83, 0.55, 24.4], [6.95, 2.8, 44.71], [2.72, 7.16, 44.31], [6.48, 2.03, 43.04], [8.09, 0.95, 43.19], [5.49, 0.74, 42.09], [7.17, 3.13, 41.81], [8.28, 1.06, 40.39], [1.69, 9.01, 40.61], [3.08, 7.79, 40.47], [7.22, 3.19, 39.17], [5.58, 0.87, 39.17], [3.13, 7.81, 37.8], [6.4, 2.03, 37.8], [8.04, 0.87, 37.8], [5.58, 0.87, 36.43], [7.22, 3.19, 36.43], [8.04, 0.87, 35.06], [1.49, 8.97, 35.06], [3.13, 7.81, 35.06], [7.22, 3.19, 33.69], [5.58, 0.87, 33.69], [3.13, 7.81, 32.31], [6.4, 2.03, 32.31], [8.04, 0.87, 32.31], [5.62, 0.81, 30.95], [7.25, 3.1, 30.92], [7.94, 1.06, 29.58], [1.41, 9.07, 29.6], [3.16, 7.73, 29.6], [7.36, 3.06, 28.19], [5.63, 0.74, 28.16], [2.7, 8.14, 26.78], [6.36, 2.12, 26.85], [8.08, 0.75, 26.79], [7.25, 3.01, 25.37], [0.41, 0.48, 44.71], [6.0, 4.85, 44.31], [6.48, 8.97, 43.04], [-1.72, 7.89, 43.19], [5.49, 7.68, 42.09], [0.62, 0.82, 41.81], [-1.54, 8.0, 40.39], [4.97, 6.69, 40.61], [6.35, 5.48, 40.47], [0.67, 0.87, 39.17], [5.58, 7.81, 39.17], [6.4, 5.5, 37.8], [6.4, 8.97, 37.8], [-1.78, 7.81, 37.8], [5.58, 7.81, 36.43], [0.67, 0.87, 36.43], [-1.78, 7.81, 35.06], [4.76, 6.66, 35.06], [6.4, 5.5, 35.06], [0.67, 0.87, 33.69], [5.58, 7.81, 33.69], [6.4, 5.5, 32.31], [6.4, 8.97, 32.31], [-1.78, 7.81, 32.31], [5.62, 7.75, 30.93], [0.7, 0.79, 30.93], [-1.93, 8.0, 29.59], [4.69, 6.76, 29.54], [6.44, 5.39, 29.59], [0.77, 0.78, 28.19], [5.63, 7.67, 28.14], [5.98, 5.85, 26.64], [6.4, 9.05, 26.79], [-1.74, 7.7, 26.91], [0.7, 0.74, 25.4], [3.68, 5.11, 44.71], [2.72, 0.22, 44.31], [3.21, 4.34, 43.04], [4.82, 3.26, 43.19], [2.22, 3.05, 42.09], [3.89, 5.45, 41.81], [5.0, 3.37, 40.39], [1.69, 2.07, 40.61], [3.08, 0.85, 40.47], [3.95, 5.5, 39.17], [2.31, 3.19, 39.17], [3.13, 0.87, 37.8], [3.13, 4.34, 37.8], [4.76, 3.19, 37.8], [2.31, 3.19, 36.43], [3.95, 5.5, 36.43], [4.76, 3.19, 35.06], [1.49, 2.03, 35.06], [3.13, 0.87, 35.06], [3.95, 5.5, 33.69], [2.31, 3.19, 33.69], [3.13, 0.87, 32.31], [3.13, 4.34, 32.31], [4.76, 3.19, 32.31], [2.33, 3.13, 30.95], [3.96, 5.42, 30.92], [4.65, 3.42, 29.55], [1.41, 2.13, 29.58], [3.16, 0.78, 29.6], [4.04, 5.42, 28.17], [2.36, 3.07, 28.16], [2.77, 1.2, 26.73], [3.03, 4.41, 26.8], [4.84, 3.14, 26.9], [3.97, 5.33, 25.35], [0.41, 7.42, 44.71], [-0.55, 2.54, 44.31], [-0.06, 6.65, 43.04], [1.55, 5.58, 43.19], [-1.05, 5.37, 42.09], [0.62, 7.76, 41.81], [1.73, 5.69, 40.39], [8.24, 4.38, 40.61], [-0.2, 3.16, 40.47], [0.67, 7.81, 39.17], [-0.96, 5.5, 39.17], [-0.14, 3.19, 37.8], [-0.14, 6.66, 37.8], [1.49, 5.5, 37.8], [-0.96, 5.5, 36.43], [0.67, 7.81, 36.43], [1.49, 5.5, 35.06], [8.04, 4.34, 35.06], [-0.14, 3.19, 35.06], [0.67, 7.81, 33.69], [-0.96, 5.5, 33.69], [-0.14, 3.19, 32.31], [-0.14, 6.66, 32.31], [1.49, 5.5, 32.31], [-0.92, 5.45, 30.93], [0.72, 7.75, 30.96], [1.41, 5.68, 29.63], [7.96, 4.42, 29.57], [-0.11, 3.08, 29.64], [0.78, 7.67, 28.28], [-0.87, 5.31, 28.16], [-0.51, 3.49, 26.59], [-0.2, 6.69, 26.93], [1.56, 5.46, 26.81], [0.66, 7.76, 25.6]], "largest_force_eV_per_A": 0.03}, "notes_on_the_results": {"warnings": ["PbTiO₃'s bare levels, and so the dipole, are those of its partly filled plane, and may be far from a real surface's. So may the line-up, where the crystals hardly bond.", "The joined cell has rearranged, moving an atom of O in La₂O₃ by 4.1 Å, and another search could end elsewhere.", "Alone, the slab of PbTiO₃ has rearranged, moving an atom of O by 2.6 Å. Its bare levels are that slab's, and the work is measured against it.", "The joined cell is the search's own, and wasn't started again from the lower bare film, so it may not be the lowest. A lower one would have a higher work, and could have another line-up and dipole.", "The comparison with measurements had each search's own bare slabs and joined cell, so it doesn't test a work that is found this way.", "The comparison with measurements had no search of the whole zone, and took every spin–orbit shift from r²SCAN, so it doesn't test how the edges of PbTiO₃ are found here."]}, "run_times": ["structure search with the learned potential PET-MAD and D3 (240 atoms): 1,043 s on 16 vCPUs (AMD EPYC).", "r²SCAN+rVV10 potentials and edges of a bulk crystal in our DFT code, 2 runs (5 to 40 atoms): 7 to 14 s each on 16 vCPUs (AMD EPYC).", "HSE06 band edges of a bulk crystal in our DFT code (40 atoms): 18 s on 60 vCPUs (AMD EPYC).", "HSE06 band edges of a bulk crystal in our DFT code (5 atoms): 5 s on 16 vCPUs (AMD EPYC).", "r²SCAN+rVV10 relaxation of a slab in our DFT code, 6 runs (100 to 240 atoms): 104 to 2,818 s each on 16 vCPUs (AMD EPYC).", "r²SCAN+rVV10 single point of a slab in our DFT code, 5 runs (100 to 240 atoms): 51 to 284 s each on 16 vCPUs (AMD EPYC).", "r²SCAN+rVV10 relaxation of the film that starts from the table's slab in our DFT code (140 atoms): 230 s on 16 vCPUs (Intel Xeon).", "r²SCAN+rVV10 single point of the film that starts from the table's slab in our DFT code (140 atoms): 66 s on 16 vCPUs (Intel Xeon).", "HSE06 band edges of La₂O₃, at listed points and over the zone, in our DFT code (40 atoms): 33 s on 16 vCPUs (AMD EPYC).", "HSE06 band edges of PbTiO₃, at listed points and over the zone, in our DFT code (5 atoms): 7 s on 16 vCPUs (AMD EPYC).", "HSE06 band edges of PbTiO₃ over the zone, without and with spin–orbit coupling, each started from r²SCAN, in our DFT code (5 atoms): 71 s on 16 vCPUs (Intel Xeon)."]}